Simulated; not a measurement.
{"material": "Cmc2₁ Bi₂SiO₅(100) on F-43m CuCl(100)", "family": "junctions of semiconductors and insulators", "design": {"substrate": "CuCl", "film": "Bi2SiO5", "fit": 1}, "method": "One abrupt interface between two stoichiometric slabs in vacuum, at 0 K, with the film strained to the substrate. Indices are on the axes of each space group's standard setting. Each crystal was relaxed beforehand in r²SCAN+rVV10 in VASP. The learned potential PET-MAD ranked its faces and endings, and with D3 chose the arrangement, and but for magnetic metals and some other magnets set the film's thinning and inner displacements and each slab's far face, which DFT holds as they are. r²SCAN+rVV10 in our DFT code (PAW, 480 eV, dipole correction) relaxed up to 6 Å on each side of the interface, and the same atoms of each slab alone, for up to three pairs of endings. The values are those of the pair with the highest work of separation less the cost of its two cuts, which is the potential's less what the bare slabs gain in DFT. Band edges are those of the unstrained bulk crystals in HSE06, plus any spin–orbit shift, lined up by the atoms' potentials in each slab's middle, and followed to the interface along any field there. The spin–orbit shifts of Bi₂SiO₅ are HSE06's own, on that build. They're how far the whole zone's edges move, against the mean potential, when the coupling is turned on. The spin–orbit shifts of CuCl are from r²SCAN in VASP.", "check_against_measurements": {"summary": "The valence offsets were compared with published measurements on 103 pairs, whatever face was measured, and the conduction offsets on 40, many of them derived from measured gaps. They were 0.91 and 0.93 eV off (root mean square). Half of the valence offsets were within 0.38 eV, but 19 missed by over 1 eV, and the worst by 3.9 eV. Sorted afterwards, those with a face that is said to be made neutral by a partly filled plane, or with a warning of a field, did no better than predicting no change, and those with a gap of over 6 eV were about 1.2 eV off. The work and the dipole are unchecked. About a fifth of the library was added after this comparison: most of its magnets, ordered alloys and semimetals, every crystal of over 24 atoms, and those with Pr, Nd or a noble gas.", "properties": {"valence offset": {"bar": "missed, with a mean error in a change of 0.92 eV, against a bar of 0.35 and 1.76 for predicting no change", "least_change_taken_as_resolved": "0.95 eV"}, "conduction offset": {"bar": "missed, with a mean error in a change of 0.70 eV, against a bar of 0.35 and 1.42 for predicting no change", "least_change_taken_as_resolved": "0.95 eV"}}}, "known_limit": "Our DFT code often warns that a k-mesh, which is shifted off Γ, lacks the crystal's symmetry. For 107 bulk crystals with that warning, the HSE06 gaps were within 0.1 eV of VASP's. Its effect on the slabs is untested.", "warnings": ["Nothing tests how far the two crystals would react in time, or whether this interface could be grown. Other faces, endings or oxygen contents can give very different values."], "caution": "Some of these results are doubtful; see the notes after them.", "substrate": {"formula": "CuCl", "space_group": "F-43m", "lattice_lengths_A": [5.329, 5.329, 5.329], "face": "(100)", "cells_in_the_ending": 2, "outer_planes_before_relaxing": "Cl, Cu₂ at 1.3 Å, Cl₂ at 2.7 Å", "on_the_relaxed_bare_face": "each element's outermost atom lies at a depth of 0.0 Å for Cl and 1.5 Å for Cu", "hse06_gap_eV": 2.36, "r2scan_rvv10_gap_without_spin_orbit_coupling_eV": 0.94, "spin_orbit_coupling_included": true, "bare_ionisation_energy_eV": null, "bare_electron_affinity_eV": null}, "film": {"formula": "Bi2SiO5", "space_group": "Cmc2_1", "lattice_lengths_A": [15.134, 5.467, 5.31], "face": "(100)", "cells_in_the_ending": 1, "outer_planes_before_relaxing": "O₂, Bi₂ at 1.3 Å, O₂ at 2.4 Å (the cut goes through a plane of O₄, and leaves it partly filled, with O₂)", "on_the_relaxed_bare_face": "each element's outermost atom lies at a depth of 0.0 Å for O, 0.9 Å for Bi and 3.5 Å for Si", "note": "The lattice lengths are the unstrained crystal's, and the bare levels the strained film's.", "hse06_gap_eV": 3.65, "r2scan_rvv10_gap_without_spin_orbit_coupling_eV": 3.26, "spin_orbit_coupling_included": true, "bare_ionisation_energy_eV": 8.15, "bare_electron_affinity_eV": 4.51}, "fit": "1 cell of Bi₂SiO₅(100) on 2 of CuCl(100), with [010] along [001], in 28.4 Å² and 84 atoms; the film is strained by +0.4% and −2.5% in the plane and +1.3% along its normal", "values": {"valence_offset_eV": -2.74, "conduction_offset_eV": -1.46, "work_of_separation_J_per_m2": null, "shortest_distance_across_A": 1.94, "interface_dipole_eV": null, "alignment": "staggered (type II), with the lower conduction edge in Bi₂SiO₅ and the higher valence edge in CuCl"}, "standard_errors": {}, "definitions": {"valence_offset_eV": "The film's valence edge less the substrate's.", "conduction_offset_eV": "The film's conduction edge less the substrate's.", "work_of_separation_J_per_m2": "The energy to part the interface into two relaxed slabs, with the film still strained.", "shortest_distance_across_A": "The shortest distance between an atom of the substrate and one of the film.", "interface_dipole_eV": "How far joining raises the film's levels against the substrate's, from where a common vacuum level puts them."}, "search": ["CuCl(100) is made neutral by a partly filled outer plane, and ends, before relaxing and in 2 cells of its face, in Cl, Cu₂ at 1.3 Å, Cl₂ at 2.7 Å", "Bi₂SiO₅ ends, before relaxing and in one cell of its face, in O₂, Bi₂ at 1.3 Å, O₂ at 2.4 Å (the cut goes through a plane of O₄, and leaves it partly filled, with O₂)"], "other_endings": null, "bonding": "shortest distance across 1.94 Å (O–Cu, the film's atom first); contacts within 1.17 times their covalent radii and 0.7 Å of both atoms' shortest: O–Cu 7.0 per nm² at 1.94–1.98 Å, Bi–Cl 3.5 per nm² at 2.74 Å", "structure": {"cell_A": [[3.768, 3.768, 0.0], [-3.768, 3.768, 0.0], [0.0, 0.0, 60.48]], "symbols": "Cl Cu Cu Cl Cl Cu Cu Cl Cl Cu Cu Cl Cl Cu Cu Cl Cl Cu Cu Cl Cl Cu Cu Cl Cl Cu Cu Cl Cl Cu Cu Cl Cl Cu Cu Cl O O Bi Bi O O Si Si O O O O Bi Bi O O O O Bi Bi O O Si Si O O O O Bi Bi O O O O Bi Bi O O Si Si O O O O Bi Bi O O", "substrate_atoms": 36, "positions_from_the_learned_potential_A": [[-0.6, 1.9, 6.83], [-0.15, 0.66, 8.57], [-0.17, 3.13, 8.58], [1.72, 3.62, 9.68], [-2.05, 3.94, 9.69], [1.92, 1.92, 11.34], [-1.69, 1.89, 10.51], [-0.13, 1.88, 12.28], [0.16, 5.65, 12.26], [-3.77, 3.77, 13.58], [0.0, 3.77, 13.58], [1.88, 3.77, 14.91], [-1.88, 3.77, 14.91], [-1.88, 5.65, 16.24], [1.88, 5.65, 16.24], [0.0, 1.88, 17.58], [0.0, 5.65, 17.58], [-3.77, 3.77, 18.91], [0.0, 3.77, 18.91], [1.88, 3.77, 20.24], [-1.88, 3.77, 20.24], [-1.88, 5.65, 21.57], [-1.88, 1.88, 21.57], [0.0, 1.88, 22.9], [0.0, 5.65, 22.9], [-3.77, 3.77, 24.24], [0.0, 3.77, 24.24], [1.89, 3.91, 25.55], [-1.89, 3.54, 25.5], [-1.46, 5.59, 26.12], [1.97, 5.1, 27.72], [0.29, 1.92, 28.11], [-0.12, 5.64, 27.99], [3.49, 3.85, 29.31], [0.73, 3.58, 29.58], [-1.85, 3.56, 30.26], [0.52, 4.52, 53.65], [3.24, 3.47, 53.65], [-1.04, 5.5, 52.7], [2.26, 5.03, 52.7], [1.61, 3.49, 51.23], [0.5, 6.15, 51.23], [-2.63, 3.38, 50.13], [0.61, 2.85, 50.13], [0.67, 1.19, 50.36], [-0.97, 3.32, 50.37], [0.8, 6.72, 48.61], [1.03, 3.18, 48.61], [-1.26, 1.3, 47.59], [-1.07, 5.25, 47.6], [2.7, 3.24, 46.32], [0.75, 5.06, 46.32], [-1.13, 3.17, 46.26], [0.82, 1.36, 46.26], [-2.95, 3.37, 44.98], [0.63, 3.18, 44.98], [-0.61, 1.42, 43.85], [-1.19, 4.6, 43.85], [-0.72, 5.24, 42.45], [2.53, 4.71, 42.45], [2.61, 3.06, 42.46], [0.94, 5.15, 42.45], [-1.19, 4.59, 41.06], [-0.61, 1.42, 41.05], [0.63, 3.18, 39.93], [-2.95, 3.37, 39.93], [0.82, 1.36, 38.65], [-1.13, 3.17, 38.65], [0.75, 5.06, 38.59], [2.7, 3.24, 38.59], [-1.06, 5.25, 37.31], [-1.26, 1.3, 37.32], [1.11, 3.26, 36.28], [0.72, 6.6, 36.14], [-2.6, 3.41, 34.71], [0.64, 2.89, 34.79], [0.72, 1.24, 34.61], [-0.94, 3.34, 34.59], [0.64, 6.41, 33.38], [1.53, 3.53, 33.61], [2.29, 5.07, 32.2], [-1.13, 5.4, 32.21], [2.58, 3.29, 30.94], [0.56, 4.79, 31.15]], "relaxed_positions_A": [[-0.6, 1.9, 6.83], [-0.15, 0.66, 8.57], [-0.17, 3.13, 8.58], [1.72, 3.62, 9.68], [-2.05, 3.94, 9.69], [1.92, 1.92, 11.34], [-1.69, 1.89, 10.51], [-0.13, 1.88, 12.28], [0.16, 5.65, 12.26], [-3.77, 3.77, 13.58], [0.0, 3.77, 13.58], [1.88, 3.77, 14.91], [-1.88, 3.77, 14.91], [-1.88, 5.65, 16.24], [1.88, 5.65, 16.24], [0.0, 1.88, 17.58], [0.0, 5.65, 17.58], [-3.77, 3.77, 18.91], [0.0, 3.77, 18.91], [1.88, 3.77, 20.24], [-1.88, 3.77, 20.24], [-1.88, 5.65, 21.57], [-1.88, 1.88, 21.57], [0.0, 1.88, 22.9], [0.0, 5.65, 22.9], [-3.77, 3.77, 24.24], [0.0, 3.77, 24.24], [1.89, 3.9, 25.56], [-1.89, 3.5, 25.53], [-1.45, 5.56, 26.06], [1.98, 5.25, 27.64], [0.31, 1.94, 28.12], [-0.13, 5.66, 28.0], [3.39, 3.9, 29.31], [0.65, 3.74, 29.46], [-1.88, 3.59, 30.27], [0.53, 4.52, 53.64], [3.25, 3.47, 53.64], [-1.02, 5.51, 52.69], [2.27, 5.03, 52.69], [1.62, 3.5, 51.21], [0.52, 6.16, 51.22], [-2.62, 3.39, 50.12], [0.63, 2.86, 50.12], [0.69, 1.2, 50.35], [-0.96, 3.33, 50.35], [0.82, 6.73, 48.6], [1.05, 3.19, 48.6], [-1.24, 1.3, 47.58], [-1.06, 5.26, 47.58], [2.72, 3.25, 46.31], [0.77, 5.07, 46.3], [-1.12, 3.18, 46.25], [0.83, 1.36, 46.24], [-2.94, 3.38, 44.97], [0.64, 3.19, 44.97], [-0.59, 1.43, 43.84], [-1.18, 4.6, 43.84], [-0.71, 5.24, 42.44], [2.54, 4.72, 42.44], [2.62, 3.06, 42.44], [0.95, 5.16, 42.44], [-1.18, 4.6, 41.04], [-0.6, 1.43, 41.04], [0.64, 3.19, 39.91], [-2.94, 3.38, 39.91], [0.83, 1.36, 38.64], [-1.12, 3.18, 38.64], [0.77, 5.06, 38.58], [2.72, 3.25, 38.58], [-1.05, 5.26, 37.3], [-1.24, 1.31, 37.3], [1.13, 3.27, 36.3], [0.73, 6.61, 36.19], [-2.6, 3.4, 34.74], [0.65, 2.89, 34.81], [0.73, 1.24, 34.65], [-0.94, 3.33, 34.64], [0.64, 6.39, 33.43], [1.52, 3.52, 33.62], [2.3, 5.05, 32.19], [-1.11, 5.38, 32.21], [2.64, 3.28, 31.0], [0.57, 4.76, 31.15]], "largest_force_eV_per_A": 0.072}, "notes_on_the_results": {"warnings": ["CuCl's bare levels, and so the dipole, are those of its partly filled plane, and may be far from a real surface's. So may the line-up, where the crystals hardly bond.", "Bi₂SiO₅'s bare levels, and so the dipole, are those of its partly filled plane, and may be far from a real surface's. So may the line-up, where the crystals hardly bond.", "In the joined cell, through much of the slab of CuCl, some distances between neighbours have changed by about 0.6 Å beyond any strain, so it may no longer have the structure that is named.", "The comparison with measurements had no search of the whole zone, and took every spin–orbit shift from r²SCAN, so it doesn't test how the edges of Bi₂SiO₅ are found here."], "why_null": "Values of bare_ionisation_energy_eV, bare_electron_affinity_eV, work_of_separation_J_per_m2, interface_dipole_eV and other_endings that aren't known to be sound are left out."}, "run_times": ["structure search with the learned potential PET-MAD and D3 (84 atoms): 298 s on 16 vCPUs (AMD EPYC).", "r²SCAN+rVV10 potentials and edges of a bulk crystal in our DFT code, 2 runs (2 to 16 atoms): 4 to 6 s each on 16 vCPUs (AMD EPYC).", "HSE06 band edges of a bulk crystal in our DFT code, 2 runs (2 to 16 atoms): 5 to 21 s each on 16 vCPUs (AMD EPYC).", "r²SCAN+rVV10 relaxation of a slab in our DFT code, 5 runs (36 to 84 atoms): 39 to 513 s each on 16 vCPUs (AMD EPYC, Intel Xeon).", "r²SCAN+rVV10 single point of a slab in our DFT code, 5 runs (36 to 84 atoms): 25 to 131 s each on 16 vCPUs (AMD EPYC, Intel Xeon).", "HSE06 band edges of CuCl, at listed points and over the zone, in our DFT code (2 atoms): 9 s on 16 vCPUs (AMD EPYC).", "HSE06 band edges of Bi₂SiO₅, at listed points and over the zone, in our DFT code (16 atoms): 19 s on 16 vCPUs (AMD EPYC).", "HSE06 band edges of Bi₂SiO₅ over the zone, without and with spin–orbit coupling, each started from r²SCAN, in our DFT code (16 atoms): 125 s on 16 vCPUs (Intel Xeon)."]}